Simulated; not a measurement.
{"formula": "La2Cr3O12", "space_group": "Fddd", "property": "orbital make-up of the electronic states", "method": {"name": "r²SCAN, with Löwdin's projections of the states", "program": "our DFT code", "known_error": "In our tests on 61 crystals, our DFT code and VASP agreed within 0.05 eV on a centre and 1 point on a share nine times in ten, but another choice of orbitals often changes a share by 10 to 60% of itself, and typically moves a centre by 0.1 eV, or by 0.3 for an early metal's d and 0.7 for a metal's p."}, "notes": ["Our DFT code projects the states on free atoms' orbitals, made orthogonal by Löwdin's method, and our own script averages over energy, so counts and shares are approximate.", "A shell's centre is the mean energy of the middle 80% of its filled states, over all its element's atoms, and its marks are the means around their 10% and 90% points. Its count includes its share of the bonds, so a formally empty shell has one too.", "What a shell has below the lowest energy that is counted, as in the 2s bands of N, O and F, is left out, so its count can be short.", "Energies are from the valence-band top, and states are counted down to −12 eV. A shell may have gaps between its marks, so its centre is a mean and needn't be a level. Weight in a distant band can pull a mark far out, and the centre too.", "The shares of the highest filled and the lowest empty state are means over any states that are degenerate with them. Those within 0.3 eV can differ, since a flatter band nearby can outweigh that state.", "The rest of the states lies in shells that aren't named, such as most elements' outer s, or in no orbital, as between the atoms. Most metals' empty p shells aren't projected on, so their neighbours' counts and shares take in part of that weight.", "The d shell of La is wide enough to take in part of the neighbours' states, so its weight in the filled states can be too high.", "The f shell of La is empty in the free atom, so its count is mixed in from other states, and its weight in the filled states depends much on the projection.", "The remaining notes are on the crystal's structure and ground state.", "In a chromate or an alkali metal's vanadate, the gap in r²SCAN can be too wide, as four were by 15 to 23% in our tests."], "values": {"filled_shells": {"La 5d": {"electrons_per_atom": 1.0, "centre_eV": -2.71, "lower_mark_eV": -4.2, "upper_mark_eV": -0.9}, "La 4f": {"electrons_per_atom": 0.2, "centre_eV": -1.68, "lower_mark_eV": -3.5, "upper_mark_eV": -0.3}, "Cr 3d": {"electrons_per_atom": 3.9, "centre_eV": -3.56, "lower_mark_eV": -4.2, "upper_mark_eV": -2.9}, "O 2p": {"electrons_per_atom": 4.6, "centre_eV": -1.98, "lower_mark_eV": -3.9, "upper_mark_eV": -0.3}}, "shares_within_0.3_eV_of_the_valence_band_top_percent": {"O 2p": 97, "La 5d": 1, "La 4f": 1, "the rest": 1}, "shares_within_0.3_eV_of_the_conduction_band_bottom_percent": {"Cr 3d": 52, "O 2p": 30, "La 5d": 12, "La 4f": 1, "the rest": 5}, "shares_of_the_highest_filled_state_percent": {"O 2p": 99, "the rest": 1}, "shares_of_the_lowest_empty_state_percent": {"Cr 3d": 52, "O 2p": 25, "La 5d": 18, "the rest": 4}}, "structure": {"origin_choice": 2, "cell": {"a": 6.494, "b": 10.489, "c": 31.517}, "sites": [["La", "16g", 0.125, 0.125, 0.2961], ["Cr", "8a", 0.125, 0.125, 0.125], ["Cr", "16g", 0.125, 0.125, 0.4613], ["O", "32h", 0.019, 0.2847, 0.3448], ["O", "32h", 0.0243, 0.2881, 0.6823], ["O", "32h", 0.0398, 0.2881, 0.0101]], "relaxed_in": "r²SCAN", "starting_structure": "a guess, made by putting other elements into another crystal's structure, and relaxing or resizing it with learned potentials"}, "ground_state": {"method": "r²SCAN", "program": "our DFT code", "energy_above_hull_meV_per_atom": 0, "magnetic_order": "none"}, "run_times": {"this_property": ["Our DFT code, r²SCAN single point with density of states (34 atoms, 5×5×5 k-mesh, 10×10×10 k-mesh for the density of states): 99 s on 16 vCPUs (AMD EPYC)."]}}